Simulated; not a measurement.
{"material": "Fm-3m Ag(111) on P-3m1 SnSe₂(0001)", "family": "metals on semiconductors and insulators", "design": {"substrate": "SnSe2", "film": "Ag", "fit": 1}, "method": "One abrupt interface between two stoichiometric slabs in vacuum, at 0 K, with the film strained to the substrate. Indices are on the axes of each space group's standard setting. Each crystal was relaxed beforehand in r²SCAN+rVV10 in VASP. The learned potential PET-MAD ranked its faces and endings, and with D3 chose the arrangement, and but for magnetic metals and some other magnets set the film's thinning and inner displacements and each slab's far face, which DFT holds as they are. r²SCAN+rVV10 in our DFT code (PAW, 480 eV, dipole correction) relaxed up to 6 Å on each side of the interface, and the same atoms of each slab alone, for up to three pairs of endings. The values are those of the pair with the highest work of separation less the cost of its two cuts, which is the potential's less what the bare slabs gain in DFT. Band edges are those of the unstrained bulk crystals in HSE06, plus any spin–orbit shift from r²SCAN in VASP, lined up by the atoms' potentials in each slab's middle, and followed to the interface along any field there.", "check_against_measurements": {"summary": "The barriers were compared with published measurements on 249 pairs, whatever face was measured and with a pair's two barriers related by its measured gap, and were 0.45 eV off for electrons and 0.53 for holes (root mean square), with the largest misses on wide gaps. Their differences between two substrates under one metal beat predicting none, though for electrons only narrowly without the gaps of over 5 eV, but those between two metals on one substrate didn't: they were 0.44 eV off against 0.38, though 70% of those measured at 0.2 eV or more had the right sign. The works were compared with those of 62 pairs, mostly from liquid drops on ceramics or glass and then raised by 28% (the median by which the solid metals' calculated surface energies exceed their liquids' measured surface tensions), and were 0.76 J/m² too high on average, most of all on nitrides, SiC and diamond, and their differences were worse than predicting none (1.04 against 0.54 J/m²). The dipole is unchecked. Where two metals' barriers were calculated to differ by 0.65 eV or more, the measured difference was typically a third of that, so a ranking of metals is the calculation's, and may not hold in real contacts. The 25 electron barriers that were calculated at 0.6 eV or less, with 1.5 eV or more for holes, were 0.5 eV too low on average. About a fifth of the library was added after this comparison: most of its magnets, ordered alloys and semimetals, every crystal of over 24 atoms, and those with Pr, Nd or a noble gas. Eleven electron barriers with those metals, seven of them Cr's, were then 0.77 eV off, or 0.43 without Cr on BN, which was 2.2 eV too low. Three more were stopped unfinished.", "properties": {"electron barrier": {"bar": "missed, with an error in a change of substrate of 0.63 eV, against a bar of 0.40 and 1.31 for predicting no change", "least_change_taken_as_resolved": "0.65 eV"}, "hole barrier": {"bar": "missed, with an error in a change of substrate of 0.80 eV, against a bar of 0.40 and 1.71 for predicting no change", "least_change_taken_as_resolved": "0.8 eV"}}, "failed": {"a barrier's change between two metals on one substrate": "an error of 0.44 eV, against a bar of 0.40 and 0.38 for predicting no change", "work of separation": "an error in a change of 1.04 J/m², against a bar of 0.45 and 0.54 for predicting no change"}}, "warnings": ["Nothing tests how far the two crystals would react in time, or whether this interface could be grown. Other faces, endings or oxygen contents can give very different values."], "caution": "Some of these results are doubtful; see the notes after them.", "substrate": {"formula": "SnSe2", "space_group": "P-3m1", "lattice_lengths_A": [3.835, 3.835, 6.22], "face": "(0001)", "cells_in_the_ending": 1, "outer_planes_before_relaxing": "Se, Sn at 1.6 Å", "on_the_relaxed_bare_face": "each element's outermost atom lies at a depth of 0.0 Å for Se and 1.6 Å for Sn", "hse06_gap_eV": 1.27, "r2scan_rvv10_gap_without_spin_orbit_coupling_eV": 0.89, "spin_orbit_coupling_included": true, "bare_ionisation_energy_eV": 6.45, "bare_electron_affinity_eV": 5.18}, "film": {"formula": "Ag", "space_group": "Fm-3m", "lattice_lengths_A": [4.083, 4.083, 4.083], "face": "(111)", "cells_in_the_ending": 1, "outer_planes_before_relaxing": "Ag, Ag at 2.4 Å", "note": "The lattice lengths are the unstrained crystal's, and the bare levels the strained film's.", "bare_work_function_eV": 4.49}, "fit": "7 cells of Ag(111) on 4 of SnSe₂(0001), with [3-1-2] along [11-20], in 50.9 Å² and 83 atoms; the film is strained by +0.4% and +0.4% in the plane and −0.1% along its normal", "values": {"electron_barrier_eV": 0.11, "hole_barrier_eV": 1.16, "work_of_separation_J_per_m2": 1.02, "shortest_distance_across_A": 2.56, "interface_dipole_eV": -0.81}, "standard_errors": {"electron_barrier_eV": 0.2, "hole_barrier_eV": 0.2, "interface_dipole_eV": 0.2}, "definitions": {"electron_barrier_eV": "The substrate's conduction edge less the Fermi level.", "hole_barrier_eV": "The Fermi level less the substrate's valence edge.", "work_of_separation_J_per_m2": "The energy to part the interface into two relaxed slabs, with the film still strained.", "shortest_distance_across_A": "The shortest distance between an atom of the substrate and one of the film.", "interface_dipole_eV": "How far joining raises the film's levels against the substrate's, from where a common vacuum level puts them.", "standard_errors": "Rough allowances for tied endings, a field in a slab, charge in r²SCAN's bands or a semimetal's gap on the k-mesh. They aren't statistical, and leave out the method's own error."}, "search": ["the learned potential PET-MAD, with D3's dispersion, relaxed 32 placings, and has a work of separation of 1.04 J/m² for this one", "SnSe₂ ends, before relaxing and in one cell of its face, in Se, Sn at 1.6 Å"], "other_endings": [], "bonding": "shortest distance across 2.56 Å (Ag–Se, the film's atom first); contacts within 1.17 times their covalent radii and 0.7 Å of both atoms' shortest: Ag–Se 13.7 per nm² at 2.56–2.79 Å", "structure": {"cell_A": [[7.669, 0.0, 0.0], [-3.834, 6.642, 0.0], [0.0, 0.0, 48.0]], "symbols": "Se Sn Se Se Sn Se Se Sn Se Se Sn Se Se Sn Se Se Sn Se Se Sn Se Se Sn Se Se Sn Se Se Sn Se Se Sn Se Se Sn Se Se Sn Se Se Sn Se Se Sn Se Se Sn Se Ag Ag Ag Ag Ag Ag Ag Ag Ag Ag Ag Ag Ag Ag Ag Ag Ag Ag Ag Ag Ag Ag Ag Ag Ag Ag Ag Ag Ag Ag Ag Ag Ag Ag Ag", "substrate_atoms": 48, "positions_from_the_learned_potential_A": [[1.92, 1.11, 7.27], [0.01, 0.0, 8.83], [0.0, 2.22, 10.41], [1.92, 1.11, 13.44], [0.0, 0.0, 15.02], [0.0, 2.21, 16.59], [1.92, 1.11, 19.66], [0.0, 0.0, 21.24], [0.0, 2.21, 22.81], [1.93, 1.1, 25.71], [-3.83, 6.64, 27.25], [-0.0, 2.19, 29.01], [0.01, 4.43, 7.27], [-1.91, 3.32, 8.83], [-1.91, 5.54, 10.41], [0.0, 4.43, 13.44], [-1.92, 3.32, 15.02], [-1.92, 5.53, 16.59], [0.0, 4.43, 19.66], [-1.92, 3.32, 21.24], [-1.92, 5.53, 22.81], [-0.0, 4.41, 25.72], [5.75, 3.32, 27.28], [-1.89, 5.54, 29.01], [5.76, 1.11, 7.27], [3.84, 0.0, 8.83], [3.84, 2.22, 10.41], [5.75, 1.11, 13.44], [3.83, -0.0, 15.02], [3.83, 2.21, 16.59], [5.75, 1.11, 19.66], [3.83, -0.0, 21.24], [3.83, 2.21, 22.81], [5.76, 1.11, 25.72], [0.0, 6.63, 27.25], [3.82, 2.22, 29.01], [3.84, 4.43, 7.27], [1.93, 3.32, 8.83], [1.92, 5.54, 10.41], [3.83, 4.43, 13.44], [1.92, 3.32, 15.02], [1.92, 5.53, 16.59], [3.83, 4.43, 19.66], [1.92, 3.32, 21.24], [1.92, 5.53, 22.81], [3.84, 4.42, 25.72], [1.92, 3.31, 27.25], [1.92, 5.53, 28.89], [-2.53, 4.84, 40.73], [-3.08, 6.42, 38.38], [3.49, 5.15, 36.04], [-2.54, 4.83, 33.7], [-3.08, 6.41, 31.36], [2.4, 3.89, 40.73], [1.85, 5.47, 38.38], [0.75, 4.2, 36.04], [2.4, 3.88, 33.71], [1.85, 5.47, 31.45], [4.59, 1.99, 40.73], [4.04, 3.57, 38.38], [2.95, 2.31, 36.04], [4.6, 1.98, 33.69], [4.04, 3.58, 31.37], [-0.34, 2.94, 40.73], [-0.89, 4.52, 38.38], [5.68, 3.26, 36.04], [-0.35, 2.95, 33.69], [-0.88, 4.52, 31.36], [1.85, 1.04, 40.73], [1.31, 2.62, 38.38], [0.21, 1.36, 36.04], [1.85, 1.04, 33.7], [1.3, 2.62, 31.38], [0.21, 5.79, 40.73], [3.5, 0.72, 38.38], [-1.44, 6.1, 36.04], [0.2, 5.79, 33.7], [3.49, 0.72, 31.35], [6.78, 0.09, 40.73], [6.24, 1.67, 38.38], [5.14, 0.41, 36.04], [6.79, 0.11, 33.7], [6.22, 1.67, 31.34]], "relaxed_positions_A": [[1.92, 1.11, 7.27], [0.01, 0.0, 8.83], [0.0, 2.22, 10.41], [1.92, 1.11, 13.44], [0.0, 0.0, 15.02], [0.0, 2.21, 16.59], [1.92, 1.11, 19.66], [0.0, 0.0, 21.24], [0.0, 2.21, 22.81], [1.92, 1.1, 25.74], [-3.83, 6.64, 27.29], [-0.01, 2.19, 29.05], [0.01, 4.43, 7.27], [-1.91, 3.32, 8.83], [-1.91, 5.54, 10.41], [0.0, 4.43, 13.44], [-1.92, 3.32, 15.02], [-1.92, 5.53, 16.59], [0.0, 4.43, 19.66], [-1.92, 3.32, 21.24], [-1.92, 5.53, 22.81], [-0.02, 4.42, 25.77], [5.75, 3.32, 27.35], [-1.9, 5.55, 29.04], [5.76, 1.11, 7.27], [3.84, 0.0, 8.83], [3.84, 2.22, 10.41], [5.75, 1.11, 13.44], [3.83, 0.0, 15.02], [3.83, 2.21, 16.59], [5.75, 1.11, 19.66], [3.83, 0.0, 21.24], [3.83, 2.21, 22.81], [5.76, 1.12, 25.76], [0.0, 6.63, 27.29], [3.81, 2.2, 29.04], [3.84, 4.43, 7.27], [1.93, 3.32, 8.83], [1.92, 5.54, 10.41], [3.83, 4.43, 13.44], [1.92, 3.32, 15.02], [1.92, 5.53, 16.59], [3.83, 4.43, 19.66], [1.92, 3.32, 21.24], [1.92, 5.53, 22.81], [3.84, 4.41, 25.77], [1.92, 3.31, 27.3], [1.92, 5.54, 28.93], [-2.53, 4.84, 40.74], [-3.07, 6.42, 38.39], [3.5, 5.15, 36.05], [-2.54, 4.83, 33.7], [-3.1, 6.43, 31.38], [2.4, 3.89, 40.74], [1.86, 5.47, 38.39], [0.76, 4.2, 36.05], [2.4, 3.87, 33.72], [1.85, 5.47, 31.48], [4.59, 1.99, 40.74], [4.05, 3.57, 38.39], [2.95, 2.31, 36.05], [4.6, 1.99, 33.7], [4.04, 3.59, 31.38], [-0.34, 2.94, 40.74], [-0.88, 4.52, 38.39], [5.69, 3.25, 36.05], [-0.35, 2.95, 33.7], [-0.87, 4.51, 31.37], [1.86, 1.04, 40.74], [1.31, 2.62, 38.39], [0.21, 1.36, 36.05], [1.85, 1.04, 33.7], [1.33, 2.63, 31.39], [0.21, 5.79, 40.74], [3.5, 0.72, 38.39], [-1.43, 6.1, 36.05], [0.19, 5.79, 33.72], [3.49, 0.71, 31.37], [6.79, 0.09, 40.74], [6.24, 1.67, 38.39], [5.14, 0.41, 36.05], [6.79, 0.11, 33.72], [6.22, 1.67, 31.35]], "largest_force_eV_per_A": 0.023}, "notes_on_the_results": {"known_limit": "Against measurements of liquid metals on crystals with a gap, this method's works of separation did worse than predicting no change. They are those of ideal, clean faces, and can be many times the measured ones, above all on diamond, SiC and nitrides. ", "warnings": ["The Fermi level has reached r²SCAN's own conduction band, whose carriers hold it back, so the barriers are less sure. The edges are read just behind the relaxed atoms."]}, "run_times": ["structure search with the learned potential PET-MAD and D3 (83 atoms): 93 s on 16 vCPUs (Intel Xeon).", "r²SCAN+rVV10 potentials and edges of a bulk crystal in our DFT code (3 atoms): 5 s on 16 vCPUs (Intel Xeon).", "HSE06 band edges of a bulk crystal in our DFT code (3 atoms): 6 s on 16 vCPUs (AMD EPYC).", "r²SCAN+rVV10 relaxation of a slab in our DFT code, 3 runs (35 to 83 atoms): 68 to 566 s each on 16 vCPUs (Intel Xeon).", "r²SCAN+rVV10 single point of a slab in our DFT code, 3 runs (35 to 83 atoms): 59 to 513 s each on 16 vCPUs (AMD EPYC, Intel Xeon)."]}